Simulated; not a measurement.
{"series": "Adsorption of compounds of Ru on fluorinated monoclinic ZrO₂(-111), with 18.0 F per nm²", "what_changes": "the ligands", "about": "These values are gathered from the members' own records, and the series may have further members that aren't given here. A pair of members is compared in the methods that have both. The methods disagree on it if two put it in opposite orders, each by more than any stated margin, and it's otherwise too close to tell if one is within that margin. Signs are counted likewise. A percentage is null where the mean size is within the margin. Agreement between methods doesn't show that they're right.", "quantities": [{"quantity": "adsorption energy, in eV", "methods_and_checks": ["Plane-wave PAW DFT, with one adsorbate in a periodic slab's cell. A learned potential proposed the poses, r²SCAN+rVV10 relaxed the best, and the other functionals took its lowest structure, which they relaxed again on metals and left as it was elsewhere, so another form may be lower in them. Each value is for the lowest structure found in which the adsorbate stays whole, counted from the clean slab and the free adsorbate, and is negative for binding. A member that reacted in every start, or in effect in its lowest structure, is missing. Reactions weren't searched for and no barrier was calculated, so a member with no remark on a lower product may be only metastable too. Members can also differ in their cell, as each one's coverage shows, and unlike surfaces in their slab's thickness and in how fully they're ended."], "members": [{"member": "RuO4", "note": "0.8 per nm²; O bonded to the surface's Zr at 2.40 Å; counted from a metastable form of the clean slab; its class is unchecked against measurements", "r²SCAN+rVV10": -0.67, "rev-vdW-DF2": -0.42, "RPBE-D3": -0.35, "HSE06-D3": -0.7, "ωB97M-V": -0.67}, {"member": "RuCp2", "note": "0.8 per nm²; Ru bonded to the surface's Zr at 2.86 Å, with 2 Zr–O and 5 Zr–F bonds of the slab opened; counted from a metastable form of the clean slab; its class is unchecked against measurements", "r²SCAN+rVV10": -0.7, "rev-vdW-DF2": -0.78, "RPBE-D3": -1.09, "HSE06-D3": -0.91, "ωB97M-V": -0.65}, {"member": "Ru(EtCp)2", "note": "0.8 per nm²; no bond to the surface; counted from a metastable form of the clean slab; its class is unchecked against measurements", "r²SCAN+rVV10": -0.78, "rev-vdW-DF2": -0.58, "RPBE-D3": -0.61, "HSE06-D3": -0.87, "ωB97M-V": -0.84}], "agreement": {"margin": 0.05, "all methods": {"on_each_member's_sign": {"agree": 3, "disagree": 0}, "on_each_pair's_order": {"agree": 1, "disagree": 1, "too_close_to_tell": 1}}, "rev-vdW-DF2 against r²SCAN+rVV10": {"on_each_member's_sign": {"agree": 3, "disagree": 0}, "on_each_pair's_order": {"agree": 1, "disagree": 1, "too_close_to_tell": 1}, "mean_difference": 0.123, "mean_absolute_difference_as_percent_of_the_mean_size": 24.7, "mean_absolute_difference_in_changes_between_members_as_percent_of_their_mean_size": 300.0}, "RPBE-D3 against r²SCAN+rVV10": {"on_each_member's_sign": {"agree": 3, "disagree": 0}, "on_each_pair's_order": {"agree": 1, "disagree": 1, "too_close_to_tell": 1}, "mean_difference": 0.0333, "mean_absolute_difference_as_percent_of_the_mean_size": 40.9, "mean_absolute_difference_in_changes_between_members_as_percent_of_their_mean_size": 645.5}, "HSE06-D3 against r²SCAN+rVV10": {"on_each_member's_sign": {"agree": 3, "disagree": 0}, "on_each_pair's_order": {"agree": 1, "disagree": 0, "too_close_to_tell": 2}, "mean_difference": -0.11, "mean_absolute_difference_as_percent_of_the_mean_size": 15.3, "mean_absolute_difference_in_changes_between_members_as_percent_of_their_mean_size": 163.6}, "ωB97M-V against r²SCAN+rVV10": {"on_each_member's_sign": {"agree": 3, "disagree": 0}, "on_each_pair's_order": {"agree": 2, "disagree": 0, "too_close_to_tell": 1}, "mean_difference": -0.00333, "mean_absolute_difference_as_percent_of_the_mean_size": 5.1, "mean_absolute_difference_in_changes_between_members_as_percent_of_their_mean_size": 100.0}}}]}